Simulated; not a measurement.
{"material": "I4/mmm OsAl₂(001) on F-43m ZnSe(110)", "family": "junctions of semiconductors and insulators", "design": {"substrate": "ZnSe", "film": "OsAl2", "fit": 1}, "method": "One abrupt interface between two stoichiometric slabs in vacuum, at 0 K, with the film strained to the substrate. Indices are on the axes of each space group's standard setting. Each crystal was relaxed beforehand in r²SCAN+rVV10 in VASP. The learned potential PET-MAD ranked its faces and endings, and with D3 chose the arrangement, and but for magnetic metals and some other magnets set the film's thinning and inner displacements and each slab's far face, which DFT holds as they are. r²SCAN+rVV10 in our DFT code (PAW, 480 eV, dipole correction) relaxed up to 6 Å on each side of the interface, and the same atoms of each slab alone, for up to three pairs of endings. The values are those of the pair with the highest work of separation less the cost of its two cuts, which is the potential's less what the bare slabs gain in DFT. Band edges are those of the unstrained bulk crystals in HSE06, plus any spin–orbit shift from r²SCAN in VASP, lined up by the atoms' potentials in each slab's middle, and followed to the interface along any field there.", "check_against_measurements": {"summary": "The valence offsets were compared with published measurements on 103 pairs, whatever face was measured, and the conduction offsets on 40, many of them derived from measured gaps. They were 0.91 and 0.93 eV off (root mean square). Half of the valence offsets were within 0.38 eV, but 19 missed by over 1 eV, and the worst by 3.9 eV. Sorted afterwards, those with a face that is said to be made neutral by a partly filled plane, or with a warning of a field, did no better than predicting no change, and those with a gap of over 6 eV were about 1.2 eV off. The work and the dipole are unchecked. About a fifth of the library was added after this comparison: most of its magnets, ordered alloys and semimetals, every crystal of over 24 atoms, and those with Pr, Nd or a noble gas.", "properties": {"valence offset": {"bar": "missed, with a mean error in a change of 0.92 eV, against a bar of 0.35 and 1.76 for predicting no change", "least_change_taken_as_resolved": "0.95 eV"}, "conduction offset": {"bar": "missed, with a mean error in a change of 0.70 eV, against a bar of 0.35 and 1.42 for predicting no change", "least_change_taken_as_resolved": "0.95 eV"}}}, "known_limit": "Our DFT code often warns that a k-mesh, which is shifted off Γ, lacks the crystal's symmetry. For 107 bulk crystals with that warning, the HSE06 gaps were within 0.1 eV of VASP's. Its effect on the slabs is untested.", "warnings": ["Nothing tests how far the two crystals would react in time, or whether this interface could be grown. Other faces, endings or oxygen contents can give very different values."], "caution": "Some of these results are doubtful; see the notes after them.", "substrate": {"formula": "ZnSe", "space_group": "F-43m", "lattice_lengths_A": [5.645, 5.645, 5.645], "face": "(110)", "cells_in_the_ending": 1, "outer_planes_before_relaxing": "ZnSe, ZnSe at 2.0 Å", "on_the_relaxed_bare_face": "each element's outermost atom lies at a depth of 0.0 Å for Se and 0.6 Å for Zn", "hse06_gap_eV": 2.34, "r2scan_rvv10_gap_without_spin_orbit_coupling_eV": 1.87, "spin_orbit_coupling_included": true, "bare_ionisation_energy_eV": 6.18, "bare_electron_affinity_eV": 3.84}, "film": {"formula": "OsAl2", "space_group": "I4/mmm", "lattice_lengths_A": [3.149, 3.149, 8.285], "face": "(001)", "cells_in_the_ending": 1, "outer_planes_before_relaxing": "Al, Os at 1.3 Å, Al at 2.7 Å", "on_the_relaxed_bare_face": "each element's outermost atom lies at a depth of 0.0 Å for Al and 1.3 Å for Os", "note": "The lattice lengths are the unstrained crystal's, and the bare levels the strained film's.", "hse06_gap_eV": 1.03, "r2scan_rvv10_gap_without_spin_orbit_coupling_eV": 0.5, "spin_orbit_coupling_included": true, "bare_ionisation_energy_eV": 3.97, "bare_electron_affinity_eV": 2.93}, "fit": "9 cells of OsAl₂(001) on 4 of ZnSe(110), with [3-10] along [1-1-1], in 90.1 Å² and 242 atoms; the film is strained by +3.5% and −2.4% in the plane and +0.0% along its normal", "values": {"valence_offset_eV": 0.79, "conduction_offset_eV": -0.52, "work_of_separation_J_per_m2": 1.14, "shortest_distance_across_A": 2.44, "interface_dipole_eV": -1.42, "alignment": "straddling (type I), with the lower conduction edge in OsAl₂ and the higher valence edge in OsAl₂"}, "standard_errors": {}, "definitions": {"valence_offset_eV": "The film's valence edge less the substrate's.", "conduction_offset_eV": "The film's conduction edge less the substrate's.", "work_of_separation_J_per_m2": "The energy to part the interface into two relaxed slabs, with the film still strained.", "shortest_distance_across_A": "The shortest distance between an atom of the substrate and one of the film.", "interface_dipole_eV": "How far joining raises the film's levels against the substrate's, from where a common vacuum level puts them."}, "search": ["the learned potential PET-MAD, with D3's dispersion, relaxed 32 placings, and has a work of separation of 1.09 J/m² for this one", "ZnSe ends, before relaxing and in one cell of its face, in ZnSe, ZnSe at 2.0 Å", "OsAl₂ ends, before relaxing and in one cell of its face, in Al, Os at 1.3 Å, Al at 2.7 Å"], "other_endings": [], "bonding": "shortest distance across 2.44 Å (Al–Se, the film's atom first); contacts within 1.17 times their covalent radii and 0.7 Å of both atoms' shortest: Al–Se 5.5 per nm² at 2.44–2.63 Å, Al–Zn 4.4 per nm² at 2.49–2.59 Å", "structure": {"cell_A": [[7.983, 5.645, 0.0], [-7.983, 5.645, 0.0], [0.0, 0.0, 57.6]], "symbols": "Zn Se Zn Se Zn Se Zn Se Zn Se Zn Se Zn Se Zn Se Zn Se Zn Se Zn Se Zn Se Zn Se Zn Se Zn Se Zn Se Zn Se Zn Se Zn Se Zn Se Zn Se Zn Se Zn Se Zn Se Zn Se Zn Se Zn Se Zn Se Zn Se Zn Se Zn Se Zn Se Zn Se Zn Se Zn Se Zn Se Zn Se Zn Se Zn Se Zn Se Al Os Al Al Os Al Al Os Al Al Os Al Al Os Al Al Os Al Al Os Al Al Os Al Al Os Al Al Os Al Al Os Al Al Os Al Al Os Al Al Os Al Al Os Al Al Os Al Al Os Al Al Os Al Al Os Al Al Os Al Al Os Al Al Os Al Al Os Al Al Os Al Al Os Al Al Os Al Al Os Al Al Os Al Al Os Al Al Os Al Al Os Al Al Os Al Al Os Al Al Os Al Al Os Al Al Os Al Al Os Al Al Os Al Al Os Al Al Os Al Al Os Al Al Os Al Al Os Al Al Os Al Al Os Al Al Os Al Al Os Al Al Os Al Al Os Al Al Os Al Al Os Al Al Os Al Al Os Al Al Os Al", "substrate_atoms": 80, "positions_from_the_learned_potential_A": [[-2.0, 8.88, 7.58], [-0.0, 10.0, 6.95], [-3.99, 5.63, 9.01], [-2.0, 7.05, 9.12], [-1.99, 8.48, 11.11], [3.99, 4.25, 11.07], [-3.99, 5.64, 13.08], [-2.0, 7.06, 13.08], [-2.0, 8.47, 15.08], [3.99, 4.23, 15.08], [-3.99, 5.64, 17.08], [-2.0, 7.06, 17.08], [-2.0, 8.47, 19.07], [3.99, 4.23, 19.07], [-4.0, 5.58, 21.15], [-2.01, 7.01, 21.07], [-1.97, 8.4, 23.06], [4.09, 4.2, 22.9], [-4.91, 5.27, 25.63], [-1.72, 7.17, 25.23], [1.99, 3.24, 7.58], [3.99, 4.36, 6.95], [0.0, 11.28, 9.01], [-5.99, 7.05, 9.12], [2.0, 2.83, 11.11], [0.0, 4.25, 11.07], [0.0, 0.0, 13.08], [2.0, 1.41, 13.08], [2.0, 2.82, 15.08], [0.0, 4.23, 15.08], [0.0, 0.0, 17.08], [2.0, 1.41, 17.08], [2.0, 2.82, 19.07], [0.0, 4.23, 19.07], [7.95, 5.65, 21.06], [-5.99, 7.01, 21.03], [2.03, 2.96, 22.82], [-0.02, 4.24, 23.0], [-7.76, 5.67, 24.94], [2.14, 1.74, 24.9], [1.99, 8.88, 7.58], [-3.99, 4.36, 6.95], [0.0, 5.63, 9.01], [2.0, 7.05, 9.12], [2.0, 8.48, 11.11], [0.0, 9.9, 11.07], [0.0, 5.64, 13.08], [2.0, 7.06, 13.08], [2.0, 8.47, 15.08], [-0.0, 9.88, 15.08], [0.0, 5.64, 17.08], [2.0, 7.06, 17.08], [2.0, 8.47, 19.07], [-0.0, 9.88, 19.07], [0.01, 5.67, 21.04], [2.02, 7.06, 21.06], [2.04, 8.46, 23.05], [0.04, 9.83, 23.02], [0.06, 5.4, 25.15], [2.1, 6.8, 24.91], [-2.0, 3.24, 7.58], [-0.0, 4.36, 6.95], [3.99, 5.63, 9.01], [5.99, 7.05, 9.12], [-1.99, 2.83, 11.11], [-3.99, 4.25, 11.07], [3.99, 5.64, 13.08], [5.99, 7.06, 13.08], [-2.0, 2.82, 15.08], [-3.99, 4.23, 15.08], [3.99, 5.64, 17.08], [5.99, 7.06, 17.08], [-2.0, 2.82, 19.07], [-3.99, 4.23, 19.07], [4.04, 5.7, 21.0], [-1.99, 1.47, 21.1], [-2.05, 2.92, 23.09], [-4.04, 4.32, 23.33], [4.14, 5.38, 24.99], [6.09, 6.94, 24.89], [2.13, 4.35, 50.65], [-0.09, 4.03, 49.34], [2.13, 4.35, 48.02], [-0.09, 4.03, 46.56], [2.13, 4.34, 45.25], [-0.09, 4.03, 43.91], [2.13, 4.34, 42.45], [-0.09, 4.03, 41.11], [2.13, 4.34, 39.77], [-0.09, 4.03, 38.31], [2.13, 4.34, 36.97], [-0.09, 4.03, 35.62], [2.13, 4.34, 34.16], [-0.09, 4.03, 32.82], [2.13, 4.33, 31.5], [-0.09, 4.02, 30.01], [2.13, 4.36, 28.77], [-0.07, 4.02, 27.31], [0.36, 1.84, 50.65], [-1.86, 1.52, 49.34], [0.36, 1.84, 48.02], [-1.86, 1.52, 46.56], [0.35, 1.84, 45.25], [-1.86, 1.52, 43.91], [0.35, 1.83, 42.45], [-1.86, 1.52, 41.11], [0.35, 1.84, 39.77], [-1.86, 1.52, 38.31], [0.35, 1.84, 36.97], [-1.86, 1.52, 35.62], [0.35, 1.83, 34.16], [-1.86, 1.52, 32.82], [0.36, 1.83, 31.49], [-1.86, 1.53, 30.03], [0.34, 1.83, 28.77], [-1.86, 1.55, 27.32], [6.57, 4.97, 50.65], [4.35, 4.66, 49.34], [6.57, 4.97, 48.02], [4.35, 4.66, 46.56], [6.56, 4.97, 45.25], [4.35, 4.66, 43.91], [6.56, 4.97, 42.45], [4.35, 4.66, 41.11], [6.56, 4.97, 39.77], [4.35, 4.66, 38.31], [6.56, 4.97, 36.97], [4.35, 4.66, 35.62], [6.56, 4.97, 34.16], [4.35, 4.66, 32.82], [6.57, 4.97, 31.49], [4.34, 4.66, 30.03], [6.54, 4.95, 28.77], [4.33, 4.63, 27.33], [-0.53, 6.23, 50.65], [-2.75, 5.91, 49.34], [-0.53, 6.23, 48.02], [-2.75, 5.91, 46.56], [-0.53, 6.23, 45.25], [-2.75, 5.91, 43.91], [-0.53, 6.22, 42.45], [-2.75, 5.91, 41.11], [-0.53, 6.23, 39.77], [-2.75, 5.91, 38.31], [-0.53, 6.23, 36.97], [-2.75, 5.91, 35.62], [-0.53, 6.22, 34.16], [-2.75, 5.91, 32.82], [-0.54, 6.22, 31.5], [-2.77, 5.91, 30.0], [-0.51, 6.23, 28.79], [-2.65, 5.99, 27.33], [-2.3, 3.72, 50.65], [-4.52, 3.4, 49.34], [-2.3, 3.72, 48.02], [-4.52, 3.4, 46.56], [-2.31, 3.72, 45.25], [-4.52, 3.4, 43.91], [-2.31, 3.72, 42.45], [-4.52, 3.4, 41.11], [-2.31, 3.72, 39.77], [-4.52, 3.4, 38.31], [-2.31, 3.72, 36.97], [-4.52, 3.4, 35.62], [-2.31, 3.72, 34.16], [-4.52, 3.4, 32.82], [-2.3, 3.72, 31.49], [-4.52, 3.43, 30.02], [-2.3, 3.73, 28.74], [-4.5, 3.3, 27.38], [3.91, 6.86, 50.65], [1.69, 6.54, 49.34], [3.9, 6.85, 48.02], [1.69, 6.54, 46.56], [3.9, 6.85, 45.25], [1.68, 6.54, 43.91], [3.9, 6.85, 42.45], [1.68, 6.54, 41.11], [3.9, 6.85, 39.77], [1.68, 6.54, 38.31], [3.9, 6.85, 36.97], [1.68, 6.54, 35.62], [3.9, 6.85, 34.16], [1.68, 6.54, 32.82], [3.91, 6.86, 31.5], [1.7, 6.54, 30.05], [3.91, 6.86, 28.8], [1.75, 6.58, 27.35], [-3.19, 8.11, 50.65], [2.57, 2.15, 49.34], [-3.19, 8.11, 48.02], [2.57, 2.15, 46.56], [-3.19, 8.11, 45.25], [2.57, 2.15, 43.91], [-3.19, 8.11, 42.45], [2.57, 2.15, 41.11], [-3.19, 8.11, 39.77], [2.57, 2.15, 38.31], [-3.19, 8.11, 36.97], [2.57, 2.15, 35.62], [-3.19, 8.11, 34.16], [2.57, 2.15, 32.82], [-3.21, 8.1, 31.49], [2.56, 2.11, 29.98], [-3.22, 8.11, 28.78], [2.48, 2.25, 27.28], [-4.96, 5.6, 50.65], [-7.18, 5.29, 49.34], [-4.97, 5.6, 48.02], [-7.18, 5.29, 46.56], [-4.97, 5.6, 45.25], [-7.19, 5.29, 43.91], [-4.97, 5.6, 42.45], [-7.19, 5.29, 41.11], [-4.97, 5.6, 39.77], [-7.19, 5.28, 38.31], [-4.97, 5.6, 36.97], [-7.19, 5.29, 35.62], [-4.97, 5.6, 34.16], [-7.19, 5.29, 32.82], [-4.97, 5.6, 31.52], [-7.16, 5.29, 29.99], [-4.95, 5.59, 28.56], [-7.28, 5.2, 27.32], [1.25, 8.74, 50.65], [-0.97, 8.42, 49.34], [1.24, 8.74, 48.02], [-0.98, 8.42, 46.56], [1.24, 8.74, 45.25], [-0.98, 8.42, 43.91], [1.24, 8.73, 42.45], [-0.98, 8.42, 41.11], [1.24, 8.73, 39.77], [-0.98, 8.42, 38.31], [1.24, 8.74, 36.97], [-0.98, 8.42, 35.62], [1.24, 8.73, 34.16], [-0.98, 8.42, 32.82], [1.24, 8.74, 31.49], [-0.99, 8.41, 30.03], [1.23, 8.72, 28.79], [-1.0, 8.41, 27.33]], "relaxed_positions_A": [[-2.0, 8.88, 7.58], [-0.0, 10.0, 6.95], [-3.99, 5.63, 9.01], [-2.0, 7.05, 9.12], [-1.99, 8.48, 11.11], [3.99, 4.25, 11.07], [-3.99, 5.64, 13.08], [-2.0, 7.06, 13.08], [-2.0, 8.47, 15.08], [3.99, 4.23, 15.08], [-3.99, 5.64, 17.08], [-2.0, 7.06, 17.08], [-2.0, 8.47, 19.07], [3.99, 4.23, 19.07], [-3.99, 5.59, 21.14], [-2.0, 7.03, 21.08], [-1.96, 8.4, 23.09], [4.1, 4.22, 22.93], [-5.03, 5.11, 25.52], [-1.73, 7.17, 25.27], [1.99, 3.24, 7.58], [3.99, 4.36, 6.95], [0.0, 11.28, 9.01], [-5.99, 7.05, 9.12], [2.0, 2.83, 11.11], [0.0, 4.25, 11.07], [0.0, 0.0, 13.08], [2.0, 1.41, 13.08], [2.0, 2.82, 15.08], [0.0, 4.23, 15.08], [0.0, 0.0, 17.08], [2.0, 1.41, 17.08], [2.0, 2.82, 19.07], [0.0, 4.23, 19.07], [7.96, 5.65, 21.06], [-5.98, 7.02, 21.04], [2.04, 2.96, 22.86], [-0.01, 4.24, 23.0], [-7.71, 5.64, 24.96], [2.22, 1.73, 24.95], [1.99, 8.88, 7.58], [-3.99, 4.36, 6.95], [0.0, 5.63, 9.01], [2.0, 7.05, 9.12], [2.0, 8.48, 11.11], [0.0, 9.9, 11.07], [0.0, 5.64, 13.08], [2.0, 7.06, 13.08], [2.0, 8.47, 15.08], [0.0, 9.88, 15.08], [0.0, 5.64, 17.08], [2.0, 7.06, 17.08], [2.0, 8.47, 19.07], [0.0, 9.88, 19.07], [0.01, 5.67, 21.04], [2.02, 7.04, 21.05], [2.04, 8.46, 23.02], [0.04, 9.84, 23.01], [0.07, 5.38, 25.16], [2.09, 6.86, 24.93], [-2.0, 3.24, 7.58], [-0.0, 4.36, 6.95], [3.99, 5.63, 9.01], [5.99, 7.05, 9.12], [-1.99, 2.83, 11.11], [-3.99, 4.25, 11.07], [3.99, 5.64, 13.08], [5.99, 7.06, 13.08], [-2.0, 2.82, 15.08], [-3.99, 4.23, 15.08], [3.99, 5.64, 17.08], [5.99, 7.06, 17.08], [-2.0, 2.82, 19.07], [-3.99, 4.23, 19.07], [4.05, 5.69, 21.01], [-1.98, 1.47, 21.09], [-2.03, 2.9, 23.1], [-4.02, 4.3, 23.26], [4.11, 5.44, 25.01], [6.13, 6.93, 24.92], [2.12, 4.35, 50.69], [-0.1, 4.03, 49.38], [2.12, 4.34, 48.05], [-0.1, 4.03, 46.59], [2.11, 4.34, 45.29], [-0.1, 4.03, 43.95], [2.11, 4.34, 42.49], [-0.1, 4.03, 41.14], [2.11, 4.34, 39.8], [-0.1, 4.03, 38.34], [2.11, 4.34, 37.0], [-0.1, 4.03, 35.66], [2.11, 4.34, 34.2], [-0.1, 4.03, 32.86], [2.11, 4.34, 31.52], [-0.11, 4.02, 30.04], [2.11, 4.36, 28.81], [-0.08, 4.05, 27.32], [0.34, 1.84, 50.69], [-1.88, 1.52, 49.38], [0.34, 1.84, 48.05], [-1.88, 1.52, 46.59], [0.34, 1.83, 45.29], [-1.88, 1.52, 43.95], [0.34, 1.83, 42.49], [-1.88, 1.52, 41.14], [0.34, 1.83, 39.8], [-1.88, 1.52, 38.34], [0.34, 1.83, 37.0], [-1.88, 1.52, 35.66], [0.34, 1.83, 34.2], [-1.88, 1.52, 32.86], [0.34, 1.83, 31.51], [-1.86, 1.52, 30.04], [0.34, 1.84, 28.77], [-1.83, 1.54, 27.34], [6.55, 4.97, 50.69], [4.33, 4.66, 49.38], [6.55, 4.97, 48.05], [4.33, 4.66, 46.59], [6.55, 4.97, 45.29], [4.33, 4.66, 43.95], [6.55, 4.97, 42.49], [4.33, 4.66, 41.14], [6.55, 4.97, 39.8], [4.33, 4.66, 38.34], [6.55, 4.97, 37.0], [4.33, 4.66, 35.66], [6.55, 4.97, 34.2], [4.33, 4.66, 32.86], [6.55, 4.97, 31.51], [4.33, 4.66, 30.05], [6.53, 4.95, 28.79], [4.31, 4.6, 27.35], [-0.54, 6.23, 50.69], [-2.76, 5.91, 49.38], [-0.54, 6.23, 48.05], [-2.76, 5.91, 46.59], [-0.55, 6.22, 45.29], [-2.77, 5.91, 43.95], [-0.55, 6.22, 42.49], [-2.77, 5.91, 41.14], [-0.55, 6.22, 39.8], [-2.77, 5.91, 38.34], [-0.55, 6.22, 37.0], [-2.77, 5.91, 35.66], [-0.55, 6.22, 34.2], [-2.77, 5.91, 32.86], [-0.54, 6.22, 31.52], [-2.76, 5.91, 30.05], [-0.52, 6.24, 28.83], [-2.72, 5.95, 27.37], [-2.32, 3.72, 50.69], [-4.54, 3.4, 49.38], [-2.32, 3.72, 48.05], [-4.54, 3.4, 46.59], [-2.32, 3.72, 45.29], [-4.54, 3.4, 43.95], [-2.32, 3.71, 42.49], [-4.54, 3.4, 41.14], [-2.32, 3.72, 39.8], [-4.54, 3.4, 38.34], [-2.32, 3.72, 37.0], [-4.54, 3.4, 35.66], [-2.32, 3.71, 34.2], [-4.54, 3.4, 32.86], [-2.32, 3.72, 31.51], [-4.54, 3.41, 30.05], [-2.32, 3.73, 28.76], [-4.55, 3.4, 27.41], [3.89, 6.85, 50.69], [1.67, 6.54, 49.38], [3.89, 6.85, 48.05], [1.67, 6.54, 46.59], [3.89, 6.85, 45.29], [1.67, 6.54, 43.95], [3.89, 6.85, 42.49], [1.67, 6.54, 41.14], [3.89, 6.85, 39.8], [1.67, 6.54, 38.34], [3.89, 6.85, 37.0], [1.67, 6.54, 35.66], [3.89, 6.85, 34.2], [1.67, 6.54, 32.86], [3.9, 6.85, 31.52], [1.7, 6.53, 30.08], [3.9, 6.87, 28.81], [1.74, 6.55, 27.36], [-3.2, 8.11, 50.69], [2.56, 2.15, 49.38], [-3.21, 8.11, 48.05], [2.56, 2.15, 46.59], [-3.21, 8.11, 45.29], [2.56, 2.15, 43.95], [-3.21, 8.1, 42.49], [2.56, 2.15, 41.14], [-3.21, 8.11, 39.8], [2.56, 2.15, 38.34], [-3.21, 8.11, 37.0], [2.56, 2.15, 35.66], [-3.21, 8.1, 34.2], [2.56, 2.15, 32.86], [-3.22, 8.11, 31.52], [2.54, 2.14, 30.05], [-3.23, 8.1, 28.82], [2.51, 2.22, 27.34], [-4.98, 5.6, 50.69], [-7.2, 5.28, 49.38], [-4.98, 5.6, 48.05], [-7.2, 5.28, 46.59], [-4.98, 5.6, 45.29], [-7.2, 5.28, 43.95], [-4.98, 5.6, 42.49], [-7.2, 5.28, 41.14], [-4.98, 5.6, 39.8], [-7.2, 5.28, 38.34], [-4.98, 5.6, 37.0], [-7.2, 5.28, 35.66], [-4.98, 5.6, 34.2], [-7.2, 5.28, 32.86], [-4.99, 5.6, 31.51], [-7.2, 5.28, 30.03], [-4.98, 5.6, 28.76], [-7.24, 5.16, 27.36], [1.23, 8.74, 50.69], [-0.99, 8.42, 49.38], [1.23, 8.73, 48.05], [-0.99, 8.42, 46.59], [1.23, 8.73, 45.29], [-0.99, 8.42, 43.95], [1.23, 8.73, 42.49], [-0.99, 8.42, 41.14], [1.23, 8.73, 39.8], [-0.99, 8.42, 38.34], [1.23, 8.73, 37.0], [-0.99, 8.42, 35.66], [1.23, 8.73, 34.2], [-0.99, 8.42, 32.86], [1.22, 8.74, 31.51], [-1.02, 8.42, 30.07], [1.21, 8.7, 28.82], [-1.05, 8.42, 27.36]], "largest_force_eV_per_A": 0.031}, "notes_on_the_results": {"warnings": ["The slab of OsAl₂ carries a field, by which its levels are put 0.15 eV higher at the interface than in its middle. The values are less sure for that.", "Alone, the slab of OsAl₂ has states deep in its gap, as a face that isn't fully reconstructed does. Its bare levels, the dipole and the work may therefore be far from a real surface's, and so may the line-up where the crystals hardly bond.", "The joined cell has next to no gap in r²SCAN, so the offsets depend on how the states there are filled.", "The joined cell has rearranged, moving an atom of Zn in ZnSe by 1.3 Å, and another search could end elsewhere."]}, "run_times": ["structure search with the learned potential PET-MAD and D3 (242 atoms): 343 s on 16 vCPUs (AMD EPYC).", "r²SCAN+rVV10 potentials and edges of a bulk crystal in our DFT code, 2 runs (2 to 3 atoms): 3 to 5 s each on 16 vCPUs (AMD EPYC, Intel Xeon).", "HSE06 band edges of a bulk crystal in our DFT code, 2 runs (2 to 3 atoms): 5 to 6 s each on 16 vCPUs (AMD EPYC).", "r²SCAN+rVV10 relaxation of a slab in our DFT code, 3 runs (80 to 242 atoms): 36 to 1,237 s each on 16 vCPUs (AMD EPYC, Intel Xeon).", "r²SCAN+rVV10 single point of a slab in our DFT code, 3 runs (80 to 242 atoms): 24 to 271 s each on 16 vCPUs (AMD EPYC, Intel Xeon)."]}